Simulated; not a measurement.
{"series": "Adsorption of butyl compounds, BuX, on amorphous Si₂N₂O with 1.7 NH₂, 3.4 OH and 3.4 NH per nm²", "what_changes": "the head group X", "about": "These values are gathered from the members' own records, and the series may have further members that aren't given here. A pair of members is compared in the methods that have both. The methods disagree on it if two put it in opposite orders, each by more than any stated margin, and it's otherwise too close to tell if one is within that margin. Signs are counted likewise. A percentage is null where the mean size is within the margin. Agreement between methods doesn't show that they're right.", "quantities": [{"quantity": "adsorption energy, in eV", "methods_and_checks": ["Plane-wave PAW DFT, with one adsorbate in a periodic slab's cell. A learned potential proposed the poses, r²SCAN+rVV10 relaxed the best, and the other functionals took its lowest structure, which they relaxed again on metals and left as it was elsewhere, so another form may be lower in them. Each value is for the lowest structure found in which the adsorbate stays whole, counted from the clean slab and the free adsorbate, and is negative for binding. A member that reacted in every start, or in effect in its lowest structure, is missing. Reactions weren't searched for and no barrier was calculated, so a member with no remark on a lower product may be only metastable too. Members can also differ in their cell, as each one's coverage shows, and unlike surfaces in their slab's thickness and in how fully they're ended."], "members": [{"member": "BuNH2", "note": "0.8 per nm²; hydrogen-bonded; counted from a metastable form of the clean slab; its class is unchecked against measurements", "r²SCAN+rVV10": -0.98, "rev-vdW-DF2": -0.94, "RPBE-D3": -0.9, "HSE06-D3": -0.99, "ωB97M-V": -0.87}, {"member": "BuOH", "note": "0.8 per nm²; hydrogen-bonded; counted from a metastable form of the clean slab; its class is unchecked against measurements", "r²SCAN+rVV10": -1.13, "rev-vdW-DF2": -1.06, "RPBE-D3": -1.01, "HSE06-D3": -1.11, "ωB97M-V": -1.07}, {"member": "BuSH", "note": "0.8 per nm²; hydrogen-bonded; counted from a metastable form of the clean slab; its class is unchecked against measurements", "r²SCAN+rVV10": -0.72, "rev-vdW-DF2": -0.65, "RPBE-D3": -0.7, "HSE06-D3": -0.78, "ωB97M-V": -0.72}, {"member": "BuPO3H2", "note": "0.8 per nm²; hydrogen-bonded; counted from a metastable form of the clean slab; its class is unchecked against measurements", "r²SCAN+rVV10": -1.61, "rev-vdW-DF2": -1.49, "RPBE-D3": -1.34, "HSE06-D3": -1.65, "ωB97M-V": -1.53}], "agreement": {"margin": 0.05, "all methods": {"on_each_member's_sign": {"agree": 4, "disagree": 0}, "on_each_pair's_order": {"agree": 6, "disagree": 0}}, "rev-vdW-DF2 against r²SCAN+rVV10": {"on_each_member's_sign": {"agree": 4, "disagree": 0}, "on_each_pair's_order": {"agree": 6, "disagree": 0}, "mean_difference": 0.075, "mean_absolute_difference_as_percent_of_the_mean_size": 6.8, "mean_absolute_difference_in_changes_between_members_as_percent_of_their_mean_size": 8.5}, "RPBE-D3 against r²SCAN+rVV10": {"on_each_member's_sign": {"agree": 4, "disagree": 0}, "on_each_pair's_order": {"agree": 6, "disagree": 0}, "mean_difference": 0.122, "mean_absolute_difference_as_percent_of_the_mean_size": 11.0, "mean_absolute_difference_in_changes_between_members_as_percent_of_their_mean_size": 28.0}, "HSE06-D3 against r²SCAN+rVV10": {"on_each_member's_sign": {"agree": 4, "disagree": 0}, "on_each_pair's_order": {"agree": 6, "disagree": 0}, "mean_difference": -0.0225, "mean_absolute_difference_as_percent_of_the_mean_size": 2.9, "mean_absolute_difference_in_changes_between_members_as_percent_of_their_mean_size": 9.6}, "ωB97M-V against r²SCAN+rVV10": {"on_each_member's_sign": {"agree": 4, "disagree": 0}, "on_each_pair's_order": {"agree": 6, "disagree": 0}, "mean_difference": 0.0625, "mean_absolute_difference_as_percent_of_the_mean_size": 5.6, "mean_absolute_difference_in_changes_between_members_as_percent_of_their_mean_size": 12.4}}}]}